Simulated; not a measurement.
{"material": "Pnma BaBr₂(001) on P4/nmm SrHBr(001)", "family": "junctions of semiconductors and insulators", "design": {"substrate": "SrHBr", "film": "BaBr2", "fit": 1}, "method": "One abrupt interface between two stoichiometric slabs in vacuum, at 0 K, with the film strained to the substrate. Indices are on the axes of each space group's standard setting. Each crystal was relaxed beforehand in r²SCAN+rVV10 in VASP. The learned potential PET-MAD ranked its faces and endings, and with D3 chose the arrangement, and but for magnetic metals and some other magnets set the film's thinning and inner displacements and each slab's far face, which DFT holds as they are. r²SCAN+rVV10 in our DFT code (PAW, 480 eV, dipole correction) relaxed up to 6 Å on each side of the interface, and the same atoms of each slab alone, for up to three pairs of endings. The values are those of the pair with the highest work of separation less the cost of its two cuts, which is the potential's less what the bare slabs gain in DFT. Band edges are those of the unstrained bulk crystals in HSE06, plus any spin–orbit shift from r²SCAN in VASP, lined up by the atoms' potentials in each slab's middle, and followed to the interface along any field there.", "check_against_measurements": {"summary": "The valence offsets were compared with published measurements on 103 pairs, whatever face was measured, and the conduction offsets on 40, many of them derived from measured gaps. They were 0.91 and 0.93 eV off (root mean square). Half of the valence offsets were within 0.38 eV, but 19 missed by over 1 eV, and the worst by 3.9 eV. Sorted afterwards, those with a face that is said to be made neutral by a partly filled plane, or with a warning of a field, did no better than predicting no change, and those with a gap of over 6 eV were about 1.2 eV off. The work and the dipole are unchecked. About a fifth of the library was added after this comparison: most of its magnets, ordered alloys and semimetals, every crystal of over 24 atoms, and those with Pr, Nd or a noble gas.", "properties": {"valence offset": {"bar": "missed, with a mean error in a change of 0.92 eV, against a bar of 0.35 and 1.76 for predicting no change", "least_change_taken_as_resolved": "0.95 eV"}, "conduction offset": {"bar": "missed, with a mean error in a change of 0.70 eV, against a bar of 0.35 and 1.42 for predicting no change", "least_change_taken_as_resolved": "0.95 eV"}}}, "warnings": ["Nothing tests how far the two crystals would react in time, or whether this interface could be grown. Other faces, endings or oxygen contents can give very different values."], "substrate": {"formula": "SrHBr", "space_group": "P4/nmm", "lattice_lengths_A": [4.213, 4.213, 7.243], "face": "(001)", "cells_in_the_ending": 1, "outer_planes_before_relaxing": "Br, Sr at 1.2 Å, H₂ at 2.5 Å", "on_the_relaxed_bare_face": "each element's outermost atom lies at a depth of 0.0 Å for Br, 1.3 Å for Sr and 2.6 Å for H", "hse06_gap_eV": 4.78, "r2scan_rvv10_gap_without_spin_orbit_coupling_eV": 4.16, "spin_orbit_coupling_included": true, "bare_ionisation_energy_eV": 6.96, "bare_electron_affinity_eV": 2.18}, "film": {"formula": "BaBr2", "space_group": "Pnma", "lattice_lengths_A": [8.241, 4.939, 9.924], "face": "(001)", "cells_in_the_ending": 1, "outer_planes_before_relaxing": "Br, Ba at 0.5 Å, Br at 1.0 Å, Br at 2.4 Å", "on_the_relaxed_bare_face": "each element's outermost atom lies at a depth of 0.0 Å for Br and 0.8 Å for Ba", "note": "The lattice lengths are the unstrained crystal's, and the bare levels the strained film's.", "hse06_gap_eV": 5.19, "r2scan_rvv10_gap_without_spin_orbit_coupling_eV": 4.68, "spin_orbit_coupling_included": true, "bare_ionisation_energy_eV": 6.7, "bare_electron_affinity_eV": 1.5}, "fit": "3 cells of BaBr₂(001) on 7 of SrHBr(001), with [1-10] along [120], in 124.3 Å² and 198 atoms; the film is strained by +3.8% and −2.0% in the plane and −0.6% along its normal", "values": {"valence_offset_eV": 0.05, "conduction_offset_eV": 0.47, "work_of_separation_J_per_m2": 0.28, "shortest_distance_across_A": 3.35, "interface_dipole_eV": -0.21, "alignment": "between types I and II, as the two valence edges are nearly level"}, "standard_errors": {}, "definitions": {"valence_offset_eV": "The film's valence edge less the substrate's.", "conduction_offset_eV": "The film's conduction edge less the substrate's.", "work_of_separation_J_per_m2": "The energy to part the interface into two relaxed slabs, with the film still strained.", "shortest_distance_across_A": "The shortest distance between an atom of the substrate and one of the film.", "interface_dipole_eV": "How far joining raises the film's levels against the substrate's, from where a common vacuum level puts them."}, "search": ["the learned potential PET-MAD, with D3's dispersion, relaxed 32 placings, and has a work of separation of 0.30 J/m² for this one", "SrHBr ends, before relaxing and in one cell of its face, in Br, Sr at 1.2 Å, H₂ at 2.5 Å", "BaBr₂ ends, before relaxing and in one cell of its face, in Br, Ba at 0.5 Å, Br at 1.0 Å, Br at 2.4 Å"], "other_endings": [], "bonding": "shortest distance across 3.35 Å (Ba–Br, the film's atom first); contacts within 1.17 times their covalent radii and 0.7 Å of both atoms' shortest: Ba–Br 2.4 per nm² at 3.35–3.46 Å, Br–Sr 1.6 per nm² at 3.50–3.52 Å", "structure": {"cell_A": [[4.213, 8.426, 0.0], [-12.64, 4.213, 0.0], [0.0, 0.0, 53.76]], "symbols": "Br Sr H H Sr Br Br Sr H H Sr Br Br Sr H H Sr Br Br Sr H H Sr Br Br Sr H H Sr Br Br Sr H H Sr Br Br Sr H H Sr Br Br Sr H H Sr Br Br Sr H H Sr Br Br Sr H H Sr Br Br Sr H H Sr Br Br Sr H H Sr Br Br Sr H H Sr Br Br Sr H H Sr Br Br Sr H H Sr Br Br Sr H H Sr Br Br Sr H H Sr Br Br Sr H H Sr Br Br Sr H H Sr Br Br Sr H H Sr Br Br Sr H H Sr Br Br Ba Br Br Ba Br Br Ba Br Br Ba Br Br Ba Br Br Ba Br Br Ba Br Br Ba Br Br Ba Br Br Ba Br Br Ba Br Br Ba Br Br Ba Br Br Ba Br Br Ba Br Br Ba Br Br Ba Br Br Ba Br Br Ba Br Br Ba Br Br Ba Br Br Ba Br Br Ba Br Br Ba Br", "substrate_atoms": 126, "positions_from_the_learned_potential_A": [[-6.32, 4.22, 6.76], [-8.43, 6.32, 8.04], [-8.42, 4.22, 9.37], [-6.32, 6.32, 9.37], [-6.33, 4.22, 10.72], [-8.43, 6.32, 11.9], [-6.32, 4.21, 14.1], [-8.43, 6.32, 15.26], [-8.43, 4.21, 16.62], [-6.32, 6.32, 16.62], [-6.32, 4.21, 17.98], [-8.43, 6.32, 19.14], [-6.32, 4.21, 21.34], [-8.44, 6.35, 22.51], [-8.46, 4.26, 23.81], [-6.34, 6.35, 23.83], [-6.34, 4.22, 25.03], [-8.38, 6.31, 26.49], [-6.32, 8.43, 6.76], [-8.43, 10.53, 8.04], [-8.42, 8.43, 9.37], [-6.32, 10.53, 9.37], [-6.33, 8.43, 10.72], [-8.43, 10.53, 11.9], [-6.32, 8.43, 14.1], [-8.43, 10.53, 15.26], [-8.43, 8.43, 16.62], [-6.32, 10.53, 16.62], [-6.32, 8.43, 17.98], [-8.43, 10.53, 19.14], [-6.32, 8.43, 21.34], [-8.4, 10.52, 22.52], [-8.42, 8.42, 23.88], [-6.34, 10.54, 23.9], [-6.31, 8.45, 25.31], [-8.51, 10.49, 26.38], [-2.11, 4.22, 6.76], [-4.21, 6.32, 8.04], [-4.21, 4.22, 9.37], [-2.11, 6.32, 9.37], [-2.11, 4.22, 10.72], [-4.21, 6.32, 11.9], [-2.11, 4.21, 14.1], [-4.21, 6.32, 15.26], [-4.21, 4.21, 16.62], [-2.11, 6.32, 16.62], [-2.11, 4.21, 17.98], [-4.21, 6.32, 19.14], [-2.11, 4.21, 21.34], [-4.2, 6.33, 22.54], [-4.18, 4.2, 23.85], [-2.12, 6.32, 23.91], [-2.11, 4.24, 25.32], [-4.34, 6.25, 26.35], [-2.11, 8.43, 6.76], [-4.21, 10.53, 8.04], [-4.21, 8.43, 9.37], [-2.11, 10.53, 9.37], [-2.11, 8.43, 10.72], [-4.21, 10.53, 11.9], [-2.11, 8.43, 14.1], [-4.21, 10.53, 15.26], [-4.21, 8.43, 16.62], [-6.32, 2.11, 16.62], [-2.11, 8.43, 17.98], [-4.21, 10.53, 19.14], [-2.11, 8.43, 21.34], [-4.23, 10.52, 22.57], [-4.21, 8.41, 23.89], [-2.06, 10.5, 23.82], [-2.1, 8.41, 25.25], [-4.09, 10.62, 26.25], [-10.53, 4.22, 6.76], [0.0, 2.11, 8.04], [-12.64, 4.22, 9.37], [-10.54, 6.32, 9.37], [-10.54, 4.22, 10.72], [-0.0, 2.11, 11.9], [-10.53, 4.21, 14.1], [-0.0, 2.11, 15.26], [0.0, 0.0, 16.62], [-10.53, 6.32, 16.62], [-10.53, 4.21, 17.98], [-0.0, 2.11, 19.14], [-10.53, 4.21, 21.34], [-0.0, 2.12, 22.57], [-8.4, 12.61, 23.84], [-10.51, 6.32, 23.87], [-10.51, 4.23, 25.26], [-0.04, 2.12, 26.22], [2.11, 4.22, 6.76], [0.0, 6.32, 8.04], [0.0, 4.22, 9.37], [2.1, 6.32, 9.37], [2.1, 4.22, 10.72], [0.0, 6.32, 11.9], [2.11, 4.21, 14.1], [0.0, 6.32, 15.26], [-0.0, 4.21, 16.62], [2.11, 6.32, 16.62], [2.11, 4.21, 17.98], [0.0, 6.32, 19.14], [2.11, 4.21, 21.34], [-0.02, 6.31, 22.52], [-0.02, 4.25, 23.86], [2.11, 6.3, 23.81], [2.08, 4.2, 25.19], [0.09, 6.38, 26.42], [2.11, 8.43, 6.76], [-4.21, 2.11, 8.04], [0.0, 8.43, 9.37], [-2.11, 2.11, 9.37], [2.1, 8.43, 10.72], [-4.21, 2.11, 11.9], [2.11, 8.43, 14.1], [-4.21, 2.11, 15.26], [-0.0, 8.43, 16.62], [-2.11, 2.11, 16.62], [2.11, 8.43, 17.98], [-4.21, 2.11, 19.14], [2.11, 8.43, 21.34], [-4.2, 2.11, 22.48], [-0.02, 8.43, 23.83], [-2.15, 2.13, 23.84], [2.1, 8.42, 25.07], [-4.22, 2.03, 26.45], [-9.12, 6.57, 47.0], [-2.25, 7.69, 46.21], [-5.05, 6.03, 46.22], [-4.5, 9.26, 44.56], [-7.28, 7.66, 44.3], [-0.69, 8.6, 43.57], [-4.19, 6.48, 42.06], [-3.68, 9.75, 41.51], [-7.9, 7.2, 41.05], [-1.51, 8.1, 39.68], [-5.74, 5.54, 39.23], [-5.22, 8.82, 38.68], [-8.74, 6.72, 37.13], [-2.23, 7.65, 36.58], [-5.03, 6.0, 36.12], [-4.4, 9.31, 34.75], [-7.19, 7.65, 34.29], [-0.69, 8.59, 33.75], [-4.19, 6.53, 32.14], [-3.77, 9.82, 31.55], [-7.95, 7.12, 31.24], [-1.71, 8.17, 29.46], [-5.75, 5.6, 29.48], [-5.82, 8.71, 28.63], [0.71, 6.57, 47.0], [-9.27, 3.48, 46.21], [-7.86, 10.25, 46.22], [-11.52, 5.05, 44.56], [2.55, 7.66, 44.3], [-7.72, 4.38, 43.57], [-7.0, 10.69, 42.06], [-10.7, 5.54, 41.51], [1.93, 7.2, 41.05], [-8.54, 3.89, 39.68], [-8.55, 9.76, 39.23], [-12.24, 4.61, 38.68], [1.09, 6.72, 37.13], [-9.25, 3.44, 36.58], [-7.84, 10.21, 36.12], [-11.42, 5.09, 34.75], [2.64, 7.65, 34.29], [-7.71, 4.38, 33.75], [-6.98, 10.68, 32.28], [-10.75, 5.59, 31.6], [1.7, 7.13, 31.27], [-8.57, 3.91, 29.6], [-8.66, 9.78, 29.7], [0.06, 0.26, 29.15], [-6.31, 2.36, 47.0], [0.56, 3.48, 46.21], [-2.24, 1.82, 46.22], [-1.69, 5.05, 44.56], [-4.47, 3.45, 44.3], [2.12, 4.38, 43.57], [-1.39, 2.26, 42.06], [-0.87, 5.54, 41.51], [-5.1, 2.98, 41.05], [1.29, 3.89, 39.68], [-2.93, 1.33, 39.23], [-2.41, 4.61, 38.68], [-5.93, 2.51, 37.13], [0.58, 3.44, 36.58], [-2.22, 1.79, 36.12], [-1.59, 5.09, 34.75], [-4.38, 3.44, 34.29], [2.12, 4.38, 33.75], [-1.43, 2.29, 32.25], [-1.02, 5.53, 31.51], [-5.19, 3.0, 31.2], [1.29, 3.89, 29.52], [-3.02, 1.33, 29.61], [-2.55, 4.39, 28.78]], "relaxed_positions_A": [[-6.32, 4.22, 6.76], [-8.43, 6.32, 8.04], [-8.42, 4.22, 9.37], [-6.32, 6.32, 9.37], [-6.33, 4.22, 10.72], [-8.43, 6.32, 11.9], [-6.32, 4.21, 14.1], [-8.43, 6.32, 15.26], [-8.43, 4.21, 16.62], [-6.32, 6.32, 16.62], [-6.32, 4.21, 17.98], [-8.43, 6.32, 19.14], [-6.32, 4.21, 21.34], [-8.43, 6.34, 22.47], [-8.46, 4.27, 23.81], [-6.34, 6.35, 23.82], [-6.34, 4.22, 25.03], [-8.35, 6.32, 26.55], [-6.32, 8.43, 6.76], [-8.43, 10.53, 8.04], [-8.42, 8.43, 9.37], [-6.32, 10.53, 9.37], [-6.33, 8.43, 10.72], [-8.43, 10.53, 11.9], [-6.32, 8.43, 14.1], [-8.43, 10.53, 15.26], [-8.43, 8.43, 16.62], [-6.32, 10.53, 16.62], [-6.32, 8.43, 17.98], [-8.43, 10.53, 19.14], [-6.32, 8.43, 21.34], [-8.41, 10.52, 22.49], [-8.42, 8.42, 23.87], [-6.34, 10.54, 23.89], [-6.31, 8.44, 25.29], [-8.49, 10.49, 26.4], [-2.11, 4.22, 6.76], [-4.21, 6.32, 8.04], [-4.21, 4.22, 9.37], [-2.11, 6.32, 9.37], [-2.11, 4.22, 10.72], [-4.21, 6.32, 11.9], [-2.11, 4.21, 14.1], [-4.21, 6.32, 15.26], [-4.21, 4.21, 16.62], [-2.11, 6.32, 16.62], [-2.11, 4.21, 17.98], [-4.21, 6.32, 19.14], [-2.11, 4.21, 21.34], [-4.2, 6.33, 22.51], [-4.18, 4.19, 23.85], [-2.11, 6.32, 23.91], [-2.1, 4.23, 25.32], [-4.34, 6.25, 26.36], [-2.11, 8.43, 6.76], [-4.21, 10.53, 8.04], [-4.21, 8.43, 9.37], [-2.11, 10.53, 9.37], [-2.11, 8.43, 10.72], [-4.21, 10.53, 11.9], [-2.11, 8.43, 14.1], [-4.21, 10.53, 15.26], [-4.21, 8.43, 16.62], [-6.32, 2.11, 16.62], [-2.11, 8.43, 17.98], [-4.21, 10.53, 19.14], [-2.11, 8.43, 21.34], [-4.22, 10.52, 22.55], [-4.21, 8.4, 23.88], [-2.05, 10.5, 23.81], [-2.09, 8.42, 25.26], [-4.1, 10.62, 26.25], [-10.53, 4.22, 6.76], [0.0, 2.11, 8.04], [-12.64, 4.22, 9.37], [-10.54, 6.32, 9.37], [-10.54, 4.22, 10.72], [0.0, 2.11, 11.9], [-10.53, 4.21, 14.1], [0.0, 2.11, 15.26], [0.0, 0.0, 16.62], [-10.53, 6.32, 16.62], [-10.53, 4.21, 17.98], [0.0, 2.11, 19.14], [-10.53, 4.21, 21.34], [-0.0, 2.12, 22.55], [-8.4, 12.6, 23.84], [-10.5, 6.32, 23.87], [-10.51, 4.23, 25.25], [-0.04, 2.12, 26.24], [2.11, 4.22, 6.76], [0.0, 6.32, 8.04], [0.0, 4.22, 9.37], [2.1, 6.32, 9.37], [2.1, 4.22, 10.72], [0.0, 6.32, 11.9], [2.11, 4.21, 14.1], [0.0, 6.32, 15.26], [0.0, 4.21, 16.62], [2.11, 6.32, 16.62], [2.11, 4.21, 17.98], [0.0, 6.32, 19.14], [2.11, 4.21, 21.34], [-0.02, 6.31, 22.5], [-0.02, 4.25, 23.86], [2.12, 6.3, 23.81], [2.09, 4.21, 25.2], [0.11, 6.39, 26.45], [2.11, 8.43, 6.76], [-4.21, 2.11, 8.04], [0.0, 8.43, 9.37], [-2.11, 2.11, 9.37], [2.1, 8.43, 10.72], [-4.21, 2.11, 11.9], [2.11, 8.43, 14.1], [-4.21, 2.11, 15.26], [0.0, 8.43, 16.62], [-2.11, 2.11, 16.62], [2.11, 8.43, 17.98], [-4.21, 2.11, 19.14], [2.11, 8.43, 21.34], [-4.2, 2.11, 22.46], [-0.02, 8.43, 23.83], [-2.15, 2.13, 23.84], [2.11, 8.42, 25.08], [-4.22, 2.04, 26.47], [-9.13, 6.57, 46.97], [-2.25, 7.69, 46.18], [-5.06, 6.03, 46.19], [-4.5, 9.26, 44.53], [-7.28, 7.66, 44.27], [-0.7, 8.59, 43.54], [-4.2, 6.47, 42.03], [-3.68, 9.75, 41.48], [-7.91, 7.19, 41.02], [-1.52, 8.1, 39.65], [-5.75, 5.54, 39.2], [-5.23, 8.82, 38.65], [-8.74, 6.72, 37.1], [-2.24, 7.65, 36.55], [-5.04, 6.0, 36.09], [-4.4, 9.3, 34.72], [-7.2, 7.65, 34.26], [-0.69, 8.59, 33.72], [-4.22, 6.49, 32.15], [-3.8, 9.79, 31.5], [-7.95, 7.11, 31.22], [-1.72, 8.14, 29.47], [-5.76, 5.59, 29.44], [-5.76, 8.72, 28.73], [0.7, 6.57, 46.97], [-9.27, 3.47, 46.18], [-7.87, 10.24, 46.19], [-11.52, 5.05, 44.53], [2.55, 7.66, 44.27], [-7.72, 4.38, 43.54], [-7.01, 10.69, 42.03], [-10.7, 5.54, 41.48], [1.92, 7.19, 41.02], [-8.54, 3.89, 39.65], [-8.56, 9.75, 39.2], [-12.25, 4.61, 38.65], [1.09, 6.72, 37.1], [-9.26, 3.44, 36.55], [-7.85, 10.21, 36.09], [-11.42, 5.09, 34.72], [2.63, 7.65, 34.26], [-7.72, 4.37, 33.72], [-7.02, 10.68, 32.29], [-10.75, 5.58, 31.57], [1.7, 7.12, 31.26], [-8.6, 3.9, 29.61], [-8.65, 9.77, 29.67], [0.03, 0.25, 29.17], [-6.32, 2.36, 46.97], [0.56, 3.47, 46.18], [-2.25, 1.82, 46.19], [-1.69, 5.05, 44.53], [-4.47, 3.44, 44.27], [2.11, 4.38, 43.54], [-1.39, 2.26, 42.03], [-0.87, 5.54, 41.48], [-5.1, 2.98, 41.02], [1.29, 3.89, 39.65], [-2.94, 1.33, 39.2], [-2.42, 4.61, 38.65], [-5.94, 2.5, 37.1], [0.57, 3.44, 36.55], [-2.23, 1.78, 36.09], [-1.59, 5.09, 34.72], [-4.39, 3.44, 34.26], [2.11, 4.37, 33.72], [-1.45, 2.28, 32.26], [-1.01, 5.52, 31.48], [-5.23, 2.98, 31.18], [1.27, 3.87, 29.52], [-3.04, 1.32, 29.59], [-2.57, 4.39, 28.81]], "largest_force_eV_per_A": 0.051}, "run_times": ["structure search with the learned potential PET-MAD and D3 (198 atoms): 129 s on 16 vCPUs (Intel Xeon).", "r²SCAN+rVV10 potentials and edges of a bulk crystal in our DFT code, 2 runs (6 to 12 atoms): 4 to 6 s each on 16 vCPUs (AMD EPYC).", "HSE06 band edges of a bulk crystal in our DFT code, 2 runs (6 to 12 atoms): 7 to 11 s each on 16 vCPUs (AMD EPYC, Intel Xeon).", "r²SCAN+rVV10 relaxation of a slab in our DFT code, 3 runs (72 to 198 atoms): 39 to 1,445 s each on 16 vCPUs (Intel Xeon).", "r²SCAN+rVV10 single point of a slab in our DFT code, 3 runs (72 to 198 atoms): 35 to 168 s each on 16 vCPUs (Intel Xeon)."]}